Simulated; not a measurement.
{"formula": "Pt2ZrGa", "space_group": "P6_3/mmc", "property": "orbital make-up of the electronic states", "method": {"name": "r²SCAN, with Löwdin's projections of the states", "program": "our DFT code", "known_error": "In our tests on 61 crystals, our DFT code and VASP agreed within 0.05 eV on a centre and 1 point on a share nine times in ten, but another choice of orbitals often changes a share by 10 to 60% of itself, and typically moves a centre by 0.1 eV, or by 0.3 for an early metal's d and 0.7 for a metal's p."}, "notes": ["Our DFT code projects the states on free atoms' orbitals, made orthogonal by Löwdin's method, and our own script averages over energy, so counts and shares are approximate.", "A shell's centre is the mean energy of the middle 80% of its filled states, over all its element's atoms, and its marks are the means around their 10% and 90% points. Its count includes its share of the bonds, so a formally empty shell has one too.", "Energies are from the Fermi level, and states are counted down to −12 eV, or −17 for Zr 4d, Ga 4s and Ga 4p. A shell may have gaps between its marks, so its centre is a mean and needn't be a level. Weight in a distant band can pull a mark far out, and the centre too.", "Densities of states are of both spins, and are converged to about 5%, except beside narrow peaks and in dips. Those at the Fermi level are averaged over about 0.1 eV, so beside a steep edge they take in its tail.", "The rest of the states lies in shells that aren't named, such as most elements' outer s, or in no orbital, as between the atoms. Most metals' empty p shells aren't projected on, so their neighbours' counts and shares take in part of that weight.", "These states are calculated without spin–orbit coupling, which would split Pt 5d."], "caution": "The crystal's structure or ground state is in some doubt; see the notes after the results.", "structure": {"cell": {"a": 4.29, "c": 8.645}, "sites": [["Pt", "4f", "1/3", "2/3", 0.5878], ["Zr", "2c", "1/3", "2/3", 0.25], ["Ga", "2a", 0, 0, 0]], "relaxed_in": "r²SCAN", "starting_structure": "a guess, made by putting other elements into a known structure and scaling its cell"}, "values": {"filled_shells": {"Pt 5d": {"electrons_per_atom": 8.9, "centre_eV": -3.84, "lower_mark_eV": -5.7, "upper_mark_eV": -1.9}, "Zr 4d": {"electrons_per_atom": 2.8, "centre_eV": -2.81, "lower_mark_eV": -6.2, "upper_mark_eV": -0.4}, "Ga 4s": {"electrons_per_atom": 1.2, "centre_eV": -7.23, "lower_mark_eV": -9.3, "upper_mark_eV": -1.8}, "Ga 4p": {"electrons_per_atom": 2.4, "centre_eV": -3.62, "lower_mark_eV": -6.7, "upper_mark_eV": -0.4}}, "states_at_the_fermi_level_per_eV_per_atom": 0.52, "mean_states_per_eV_per_atom_in_ranges_from_the_fermi_level": {"−1.5 to 0 eV": 0.48, "−0.3 to 0 eV": 0.59, "0 to 0.3 eV": 0.31, "0 to 1.5 eV": 0.4}, "shares_at_the_fermi_level_percent": {"Zr 4d": 38, "Ga 4p": 28, "Pt 5d": 20, "Ga 4s": 1, "the rest": 13}, "states_at_the_fermi_level_per_eV_per_atom_of_its_element": {"Pt 5d": 0.21, "Zr 4d": 0.79, "Ga 4s": 0.031, "Ga 4p": 0.58}}, "ground_state": {"method": "r²SCAN", "program": "our DFT code", "energy_above_hull_meV_per_atom": 0, "magnetic_order": "none"}, "notes_on_the_results": {"notes": ["Within 1.5 eV of the Fermi level the density of states, per eV and atom and averaged over about 0.1 eV, is highest (0.90) at +1.15 eV. It stays above half of that from +0.98 to +1.48 eV. Within 1.5 eV of the Fermi level it is lowest (0.15) at +0.70 eV.", "The remaining notes are on the crystal's structure and ground state.", "Learned potentials relaxed some other structures of this formula and put them higher, and DFT didn't calculate them, so one may still be lower."]}, "run_times": {"this_property": ["Our DFT code, r²SCAN single point with density of states (8 atoms, 400 k-points, 2,592-point k-mesh for the density of states): 62 s on 4 vCPUs (Intel Xeon)."]}}